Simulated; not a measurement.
{"series": "Adsorption of Mo(CO)6 on layered materials", "what_changes": "the material", "about": "These values are gathered from the members' own records, and the series may have further members that aren't given here. A pair of members is compared in the methods that have both. The methods disagree on it if two put it in opposite orders, each by more than any stated margin, and it's otherwise too close to tell if one is within that margin. Signs are counted likewise. A percentage is null where the mean size is within the margin. Agreement between methods doesn't show that they're right.", "quantities": [{"quantity": "adsorption energy, in eV", "methods_and_checks": ["Plane-wave PAW DFT, with one adsorbate in a periodic slab's cell. A learned potential proposed the poses, r²SCAN+rVV10 relaxed the best, and the other functionals took its lowest structure, which they relaxed again on metals and left as it was elsewhere, so another form may be lower in them. Each value is for the lowest structure found in which the adsorbate stays whole, counted from the clean slab and the free adsorbate, and is negative for binding. A member that reacted in every start, or in effect in its lowest structure, is missing. Reactions weren't searched for and no barrier was calculated, so a member with no remark on a lower product may be only metastable too. Members can also differ in their cell, as each one's coverage shows, and unlike surfaces in their slab's thickness and in how fully they're ended."], "members": [{"member": "a free sheet of graphene", "note": "0.8 per nm²; no bond to the surface; its class is unchecked against measurements", "r²SCAN+rVV10": -0.41, "rev-vdW-DF2": -0.36, "RPBE-D3": -0.38}, {"member": "a free monolayer of h-BN", "note": "0.7 per nm²; no bond to the surface; its class is unchecked against measurements", "r²SCAN+rVV10": -0.38, "rev-vdW-DF2": -0.33, "RPBE-D3": -0.35, "HSE06-D3": -0.43, "ωB97M-V": -0.43}, {"member": "a free monolayer of MoS₂", "note": "0.7 per nm²; no bond to the surface; its class is unchecked against measurements", "r²SCAN+rVV10": -0.37, "rev-vdW-DF2": -0.33, "RPBE-D3": -0.42, "HSE06-D3": -0.58, "ωB97M-V": -0.44}, {"member": "a free monolayer of WS₂", "note": "0.7 per nm²; no bond to the surface; its class is unchecked against measurements", "r²SCAN+rVV10": -0.37, "rev-vdW-DF2": -0.33, "RPBE-D3": -0.43, "HSE06-D3": -0.61, "ωB97M-V": -0.45}, {"member": "a free monolayer of WSe₂", "note": "0.7 per nm²; no bond to the surface; its class is unchecked against measurements", "r²SCAN+rVV10": -0.37, "rev-vdW-DF2": -0.32, "RPBE-D3": -0.45, "HSE06-D3": -0.63, "ωB97M-V": -0.44}], "agreement": {"margin": 0.05, "all methods": {"on_each_member's_sign": {"agree": 5, "disagree": 0}, "on_each_pair's_order": {"agree": 0, "disagree": 0, "too_close_to_tell": 10}}, "rev-vdW-DF2 against r²SCAN+rVV10": {"on_each_member's_sign": {"agree": 5, "disagree": 0}, "on_each_pair's_order": {"agree": 0, "disagree": 0, "too_close_to_tell": 10}, "mean_difference": 0.046, "mean_absolute_difference_as_percent_of_the_mean_size": 12.1, "mean_absolute_difference_in_changes_between_members_as_percent_of_their_mean_size": null}, "RPBE-D3 against r²SCAN+rVV10": {"on_each_member's_sign": {"agree": 5, "disagree": 0}, "on_each_pair's_order": {"agree": 0, "disagree": 0, "too_close_to_tell": 10}, "mean_difference": -0.026, "mean_absolute_difference_as_percent_of_the_mean_size": 13.2, "mean_absolute_difference_in_changes_between_members_as_percent_of_their_mean_size": null}, "HSE06-D3 against r²SCAN+rVV10": {"on_each_member's_sign": {"agree": 4, "disagree": 0}, "on_each_pair's_order": {"agree": 0, "disagree": 0, "too_close_to_tell": 6}, "mean_difference": -0.19, "mean_absolute_difference_as_percent_of_the_mean_size": 51.0, "mean_absolute_difference_in_changes_between_members_as_percent_of_their_mean_size": null}, "ωB97M-V against r²SCAN+rVV10": {"on_each_member's_sign": {"agree": 4, "disagree": 0}, "on_each_pair's_order": {"agree": 0, "disagree": 0, "too_close_to_tell": 6}, "mean_difference": -0.0675, "mean_absolute_difference_as_percent_of_the_mean_size": 18.1, "mean_absolute_difference_in_changes_between_members_as_percent_of_their_mean_size": null}}}]}